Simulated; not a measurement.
{"formula": "Ti5Ru6Sb", "space_group": "Immm", "property": "plasma frequency and Fermi velocity", "method": {"name": "r²SCAN", "program": "The DFT code and BoltzTraP2 26.3.1", "known_error": "In our tests on 28 metals, its plasma frequencies missed the measured ones by 13% in the median and were mostly too high, most of all in the magnets Fe and FeSn, at 1.7 and 2.6 times the measured."}, "notes": ["BoltzTraP2 interpolated the bands from 192 irreducible k-points. The sums over the Fermi surface are at 300 K, without spin–orbit coupling. The plasma frequency is Drude's, unscreened. All electrons are taken to have one mean free path λ, which isn't calculated. Correlations that make electrons heavier are left out."], "values": {"plasma_frequency_eV": 2.59, "rms_fermi_velocity_1e5_m_per_s": 4.18, "resistivity_times_mean_free_path_1e-16_ohm_m2": 31.7, "lowest_plasma_frequency_eV": 2.31, "highest_plasma_frequency_eV": 3.02, "resistivity_times_mean_free_path_along_best_axis_1e-16_ohm_m2": 24.6, "resistivity_times_mean_free_path_along_worst_axis_1e-16_ohm_m2": 39.2}, "structure": {"cell": {"a": 4.36, "b": 6.169, "c": 13.112}, "sites": [["Ti", "2a", 0, 0, 0], ["Ti", "4i", 0, 0, 0.3325], ["Ti", "4j", 0.5, 0, 0.1678], ["Ru", "4h", 0, 0.2561, 0.5], ["Ru", "8l", 0, 0.2472, 0.1685], ["Sb", "2d", 0.5, 0, 0.5]], "relaxed_in": "r²SCAN", "starting_structure": "a guess, made by putting other elements into another crystal's structure, and relaxing or resizing it with learned potentials"}, "ground_state": {"method": "r²SCAN", "program": "dft", "energy_above_hull_meV_per_atom": 6, "magnetic_order": "none"}, "notes_on_the_results": {"notes": ["The plasma frequency is 3.02 eV along b, 2.38 along c and 2.31 along a, with a root mean square of 2.59. On their own k-mesh, these sums have 0.22 states per eV and atom at the Fermi level.", "The resistivity times λ is 24.6 × 10⁻¹⁶ Ω m² along b, 35.2 along c and 39.2 along a, with a harmonic mean of 31.7."]}, "run_times": {"this_property": ["r²SCAN single point with band energies, 3 runs (12 atoms, 243 k-points): from 6 s (bands at 77 k-points) to 24 s (bands at 320 k-points) on 16 vCPUs (AMD EPYC), summing to 44 s.", "BoltzTraP2, band interpolation and Boltzmann transport, 2 runs (12 atoms, 8 bands): 3 s (77 irreducible k-points) and 3 s (192 irreducible k-points) on 4 vCPUs (Intel Xeon).", "Together these used 12 vCPU-minutes."]}}